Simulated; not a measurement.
{"series": "Adsorption of chlorinating gases on bare MgO(100)", "what_changes": "the gas", "about": "These values are gathered from the members' own records, and the series may have further members that aren't given here. A pair of members is compared in the methods that have both. The methods disagree on it if two put it in opposite orders, each by more than any stated margin, and it's otherwise too close to tell if one is within that margin. Signs are counted likewise. A percentage is null where the mean size is within the margin. Agreement between methods doesn't show that they're right.", "quantities": [{"quantity": "adsorption energy, in eV", "methods_and_checks": ["Plane-wave PAW DFT, with one adsorbate in a periodic slab's cell. A learned potential proposed the poses, r²SCAN+rVV10 relaxed the best, and the other functionals took its lowest structure, which they relaxed again on metals and left as it was elsewhere, so another form may be lower in them. Each value is for the lowest structure found in which the adsorbate stays whole, counted from the clean slab and the free adsorbate, and is negative for binding. A member that reacted in every start, or in effect in its lowest structure, is missing. Reactions weren't searched for and no barrier was calculated, so a member with no remark on a lower product may be only metastable too. Members can also differ in their cell, as each one's coverage shows, and unlike surfaces in their slab's thickness and in how fully they're ended."], "members": [{"member": "Cl2", "note": "0.7 per nm²; Cl partly bonded to the surface's O at 2.23 Å; its class is unchecked against measurements", "r²SCAN+rVV10": -0.75, "rev-vdW-DF2": -0.69, "RPBE-D3": -0.67, "HSE06-D3": -0.67, "ωB97M-V": -0.32}, {"member": "BCl3", "note": "0.7 per nm²; B bonded to the surface's O at 1.42 Å, with 1 Mg–O bond of the slab opened; its class is unchecked against measurements", "r²SCAN+rVV10": -2.27, "rev-vdW-DF2": -1.98, "RPBE-D3": -2.05, "HSE06-D3": -2.57, "ωB97M-V": -2.32}], "agreement": {"margin": 0.05, "all methods": {"on_each_member's_sign": {"agree": 2, "disagree": 0}, "on_each_pair's_order": {"agree": 1, "disagree": 0}}, "rev-vdW-DF2 against r²SCAN+rVV10": {"on_each_member's_sign": {"agree": 2, "disagree": 0}, "on_each_pair's_order": {"agree": 1, "disagree": 0}, "mean_difference": 0.175, "mean_absolute_difference_as_percent_of_the_mean_size": 11.6, "mean_absolute_difference_in_changes_between_members_as_percent_of_their_mean_size": 15.1}, "RPBE-D3 against r²SCAN+rVV10": {"on_each_member's_sign": {"agree": 2, "disagree": 0}, "on_each_pair's_order": {"agree": 1, "disagree": 0}, "mean_difference": 0.15, "mean_absolute_difference_as_percent_of_the_mean_size": 9.9, "mean_absolute_difference_in_changes_between_members_as_percent_of_their_mean_size": 9.2}, "HSE06-D3 against r²SCAN+rVV10": {"on_each_member's_sign": {"agree": 2, "disagree": 0}, "on_each_pair's_order": {"agree": 1, "disagree": 0}, "mean_difference": -0.11, "mean_absolute_difference_as_percent_of_the_mean_size": 12.6, "mean_absolute_difference_in_changes_between_members_as_percent_of_their_mean_size": 25.0}, "ωB97M-V against r²SCAN+rVV10": {"on_each_member's_sign": {"agree": 2, "disagree": 0}, "on_each_pair's_order": {"agree": 1, "disagree": 0}, "mean_difference": 0.19, "mean_absolute_difference_as_percent_of_the_mean_size": 15.9, "mean_absolute_difference_in_changes_between_members_as_percent_of_their_mean_size": 31.6}}}]}